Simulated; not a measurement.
{"formula": "Cs2IrTe3O12", "space_group": "C2/m", "property": "phonon spectrum", "method": {"name": "harmonic phonons by finite displacements in r²SCAN", "program": "The DFT code for the forces and phonopy 4.13 for the interpolation, with our own scripts for the force constants and sums", "known_error": "In our tests on crystals that r²SCAN makes magnetic metals, the highest optical frequency at Γ, without any longitudinal shift, was typically 4% from the measured one and at worst 19% (12 crystals), but it gave a stable ferromagnet (hcp Co) a large imaginary mode in two programs."}, "notes": ["The force constants are from frozen waves at 6 distinct wavevectors, on a superlattice that is at least 14 Å across. The softest waves were calculated again with more k-points.", "The sums over the modes are given whether or not the crystal survives to each temperature, and leave out anharmonicity, thermal expansion and the spins' part.", "The k-points can move a metal's low modes far: in our tests a denser mesh raised one by half in one metal, and made a large imaginary one real in another.", "The spectrum is that of this magnetic state, and weak moments that the real metal lacks could hide an instability.", "An instability that the Fermi surface causes between the calculated wavevectors could be missed, as could a weak one to a uniform strain.", "The Debye temperature is that of a Debye spectrum with the same mean frequency, and can lie far from the usual one, which rests on the sound waves.", "The dispersion's lines are in the reciprocal axes of the conventional cell, and run from Γ up to the wave that doubles the primitive cell. A point with * is interpolated, which is least sure for the lowest branches, and can make a real mode imaginary. Without the LO–TO splitting, its longitudinal modes may be too low at ζ = 0, and any interpolated point is less sure.", "Wavevectors q are in the reciprocal axes of the conventional cell.", "The values leave out spin–orbit coupling.", "The remaining notes are on the crystal's structure and ground state.", "The ground state's two gaps alone don't show whether spin–orbit coupling has inverted the bands.", "The magnetic orders were compared without spin–orbit coupling, which is strong on Ir, and can change which is lowest.", "r²SCAN can choose the wrong magnetic order, or give one to a crystal that really has none."], "caution": "Some of these results are doubtful; see the notes after them.", "structure": {"cell": {"a": 12.272, "b": 7.302, "c": 7.139, "beta": 124.12}, "sites": [["Cs", "4i", 0.3782, 0, 0.6303], ["Ir", "2a", 0, 0, 0], ["Te", "2c", 0, 0, 0.5], ["Te", "4e", 0.25, 0.25, 0], ["O", "4i", 0.075, 0, 0.3253], ["O", "4i", 0.3154, 0, 0.079], ["O", "8j", 0.1195, 0.2108, 0.0588], ["O", "8j", 0.1271, 0.1921, 0.6789]], "relaxed_in": "r²SCAN", "starting_structure": "a guess, made by putting other elements into another crystal's structure, and relaxing or resizing it with learned potentials"}, "values": {"has_imaginary_modes": false, "highest_frequency_cm-1": 778, "optical_frequencies_at_gamma_cm-1": [63, 67, 68, 69, 72, 74, 105, 133, 134, 137, 143, 172, 181, 199, 204, 217, 219, 230, 253, 254, 264, 265, 277, 320, 327, 340, 350, 377, 394, 430, 431, 436, 436, 446, 456, 505, 516, 517, 523, 582, 600, 612, 647, 653, 654, 687, 691, 721, 734, 765, 765], "frequencies_at_zone_boundary_cm-1": {"q = (1, 0, 0)": [34, 52, 58, 62, 64, 65, 67, 69, 132, 133, 135, 141, 156, 167, 170, 173, 193, 197, 200, 205, 233, 243, 262, 277, 282, 286, 293, 308, 328, 337, 374, 408, 426, 430, 432, 433, 455, 469, 500, 511, 517, 534, 576, 597, 635, 637, 645, 654, 661, 702, 720, 734, 755, 778], "q = (1, 0, 1/2)": [47, 56, 57, 63, 66, 78, 78, 79, 95, 129, 136, 139, 143, 144, 158, 173, 175, 202, 208, 211, 225, 229, 265, 265, 274, 283, 286, 311, 318, 347, 394, 400, 415, 424, 447, 451, 466, 478, 503, 513, 516, 521, 593, 604, 610, 634, 640, 651, 680, 702, 704, 740, 754, 773], "q = (1/2, 1/2, 1/2)": [50, 50, 59, 61, 64, 65, 68, 69, 108, 133, 147, 150, 158, 165, 170, 175, 192, 194, 203, 210, 216, 258, 260, 269, 286, 290, 304, 314, 317, 321, 401, 413, 425, 426, 434, 440, 464, 467, 492, 502, 510, 534, 596, 610, 618, 638, 639, 668, 694, 701, 713, 722, 763, 778], "q = (0, 0, 1/2)": [55, 61, 61, 62, 68, 73, 73, 77, 111, 114, 134, 140, 157, 163, 164, 166, 189, 193, 199, 233, 249, 250, 266, 270, 280, 283, 310, 315, 316, 332, 402, 404, 421, 430, 440, 449, 459, 469, 492, 498, 511, 526, 591, 597, 632, 646, 663, 668, 675, 688, 721, 734, 767, 770], "q = (1/2, 1/2, 0)": [57, 60, 61, 63, 67, 69, 73, 77, 98, 125, 140, 145, 152, 156, 159, 169, 190, 203, 214, 228, 230, 240, 265, 268, 290, 301, 304, 314, 321, 337, 392, 409, 415, 430, 430, 451, 462, 465, 489, 492, 512, 542, 588, 599, 620, 650, 653, 662, 678, 696, 700, 740, 767, 773]}, "dispersion_cm-1": {"(ζ, 0, 0)": {"ζ = 0": [0, 0, 0, 63, 67, 68, 69, 72, 74, 105, 133, 134, 137, 143, 172, 181, 199, 204, 217, 219, 230, 253, 254, 264, 265, 277, 320, 327, 340, 350, 377, 394, 430, 431, 436, 436, 446, 456, 505, 516, 517, 523, 582, 599, 612, 647, 653, 654, 687, 691, 721, 733, 765, 765], "ζ = 1/2*": [43, 46, 59, 62, 64, 69, 76, 82, 102, 112, 115, 128, 152, 152, 171, 182, 194, 201, 210, 227, 242, 245, 249, 272, 274, 279, 307, 325, 335, 336, 391, 395, 409, 432, 434, 448, 458, 461, 504, 509, 516, 529, 589, 590, 618, 645, 645, 673, 675, 689, 708, 739, 759, 773], "ζ = 1": [34, 52, 58, 62, 64, 65, 67, 69, 132, 133, 135, 141, 156, 167, 170, 173, 193, 197, 200, 205, 233, 243, 262, 277, 282, 286, 293, 308, 328, 337, 374, 408, 426, 430, 432, 433, 455, 469, 500, 511, 517, 534, 576, 597, 635, 637, 645, 654, 661, 702, 720, 734, 755, 778]}, "(0, ζ, 0)": {"ζ = 0": [0, 0, 0, 63, 67, 68, 69, 72, 74, 105, 133, 134, 137, 143, 172, 181, 199, 204, 217, 219, 230, 253, 254, 264, 265, 277, 320, 327, 340, 350, 377, 394, 430, 431, 436, 436, 446, 456, 505, 516, 517, 523, 582, 599, 612, 647, 653, 654, 687, 691, 721, 733, 765, 765], "ζ = 1/2*": [52, 59, 61, 61, 66, 70, 74, 99, 101, 101, 117, 149, 156, 159, 172, 178, 186, 197, 212, 233, 236, 237, 261, 262, 293, 296, 308, 309, 322, 333, 399, 405, 415, 429, 430, 450, 454, 468, 489, 493, 524, 537, 573, 612, 625, 642, 649, 667, 671, 686, 712, 743, 763, 775], "ζ = 1": [34, 52, 58, 62, 64, 65, 67, 69, 132, 133, 135, 141, 156, 167, 170, 173, 193, 197, 200, 205, 233, 243, 262, 277, 282, 286, 293, 308, 328, 337, 374, 408, 426, 430, 432, 433, 455, 469, 500, 511, 517, 534, 576, 597, 635, 637, 645, 654, 661, 702, 720, 734, 755, 778]}, "(0, 0, ζ)": {"ζ = 0": [0, 0, 0, 63, 67, 68, 69, 72, 74, 105, 133, 134, 137, 143, 172, 181, 199, 204, 217, 219, 230, 253, 254, 264, 265, 277, 320, 327, 340, 350, 377, 394, 430, 431, 436, 436, 446, 456, 505, 516, 517, 523, 582, 599, 612, 647, 653, 654, 687, 691, 721, 733, 765, 765], "ζ = 1/4*": [44, 44, 60, 61, 66, 70, 71, 77, 104, 105, 114, 138, 151, 152, 172, 174, 184, 202, 219, 227, 237, 246, 264, 270, 271, 276, 313, 327, 328, 336, 390, 402, 424, 431, 438, 441, 447, 471, 500, 505, 517, 522, 590, 604, 617, 645, 652, 660, 681, 689, 721, 737, 766, 767], "ζ = 1/2": [55, 61, 61, 62, 68, 73, 73, 77, 111, 114, 134, 140, 157, 163, 164, 166, 189, 193, 199, 233, 249, 250, 266, 270, 280, 283, 310, 315, 316, 332, 402, 404, 421, 430, 440, 449, 459, 469, 492, 498, 511, 526, 591, 597, 632, 646, 663, 668, 675, 688, 721, 734, 767, 770]}}, "density_of_states": {"bin_width_cm-1": 40, "percent_of_modes": [0, 13, 5, 7, 7, 7, 6, 7, 3, 2, 8, 6, 5, 2, 2, 4, 6, 4, 3, 3]}, "mean_frequency_cm-1": 351, "mean_frequency_by_element_cm-1": {"Cs": 66, "Ir": 192, "Te": 250, "O": 437}, "debye_temperature_of_the_mean_frequency_K": 673, "widest_gap_cm-1": 31, "branch_groups": [{"branches": 30, "range_cm-1": [0, 350], "kinetic_energy_percent": {"O": 46, "Te": 25, "Cs": 20}}, {"branches": 8, "range_cm-1": [374, 482], "kinetic_energy_percent": {"O": 88, "Te": 11}}, {"branches": 4, "range_cm-1": [488, 542], "kinetic_energy_percent": {"O": 89}}, {"branches": 12, "range_cm-1": [573, 778], "kinetic_energy_percent": {"O": 97}}], "zero_point_energy_meV_per_atom": 65.3, "vibrational_free_energy_meV_per_atom": {"50 K": 65, "100 K": 63, "200 K": 51, "298 K": 32, "600 K": -62, "1000 K": -241}, "vibrational_entropy_J_per_K_mol_atoms": {"50 K": 2.4, "100 K": 6.7, "200 K": 15.0, "298 K": 21.9, "600 K": 36.8, "1000 K": 48.9}, "isochoric_heat_capacity_J_per_K_mol_atoms": {"50 K": 4.2, "100 K": 8.8, "200 K": 15.3, "298 K": 19.1, "600 K": 23.1, "1000 K": 24.2}, "isochoric_specific_heat_at_298_K_J_per_g_K": 0.332, "mean_on_site_force_constant_N_per_m": {"Cs": 37, "Ir": 598, "Te": 628, "O": 218}, "rms_displacement_along_one_axis_at_298_K_Å": {"Cs": 0.119, "Ir": 0.053, "Te": 0.054, "O": 0.093}, "rms_displacement_along_one_axis_at_0_K_Å": {"Cs": 0.045, "Ir": 0.025, "Te": 0.027, "O": 0.058}, "rms_displacement_by_axis_at_298_K_Å": {"Cs": {"a": 0.113, "b": 0.123, "c": 0.114}, "Ir": {"a": 0.047, "b": 0.057, "c": 0.05}, "Te": {"a": 0.056, "b": 0.053, "c": 0.055}, "O": {"a": 0.093, "b": 0.092, "c": 0.093}}}, "ground_state": {"method": "r²SCAN", "program": "dft", "energy_above_hull_meV_per_atom": 0, "magnetic_order": "ferromagnetic"}, "notes_on_the_results": {"notes": ["With so small a gap the electrons are smeared by 0.15 eV, as a metal's are, which can put some of them across it.", "The band gap in r²SCAN is too small for Born charges, so the LO–TO splitting is left out near Γ, and the top of each band of modes may be too low. So may the highest frequency, and any gap between the bands may be too wide or not be real.", "The zone's boundary is listed only where a wave doubles the cell. The softest mode there has 50% of its kinetic energy on O, 20% on Ir, 18% on Te and 12% on Cs. O moves furthest.", "It's calculated as a metal, without LO–TO splitting, so if the real crystal has a gap, the top of each band of modes may be too low.", "The forces are those of its calculated ferromagnetic order at 0 K.", "The remaining notes are on the crystal's structure and ground state.", "The crystal's relaxation began in space group R-3m with 18 atoms in the primitive cell, and didn't keep that symmetry.", "Without a U, the gap in r²SCAN of a compound with moments on an open d shell can be several times too narrow."]}, "run_times": {"this_property": ["r²SCAN single point, 165 runs (spin-polarised): from 29 s (18 atoms, 192 k-points) to 9.0 min (36 atoms, 192 k-points) on 16 vCPUs, summing to 7.5 h.", "phonopy, phonon spectrum and thermal properties from given force constants (18 atoms): 3 s on 4 vCPUs (AMD EPYC).", "phonopy, phonon density of states from given force constants (18 atoms): 2 s on 4 vCPUs (AMD EPYC).", "phonopy, phonon dispersion from given force constants (18 atoms): 2 s on 4 vCPUs (AMD EPYC).", "Together these used 121 vCPU-hours."]}}